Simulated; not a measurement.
{"formula": "Ca2NbN3", "space_group": "Cmce", "property": "band gap", "method": {"name": "HSE06, without phonons or spin–orbit coupling, but for the values that name the coupling", "program": "dft", "known_error": "In our tests on 150 semiconductors to which it gave 1 to 4 eV, HSE06 missed the measured gap by 0.3 eV on average, and was up to about 1 eV too narrow in ionic ones."}, "caution": "The crystal's structure or ground state is in some doubt; see the notes after the results.", "values": {"band_gap_eV": 2.8, "gap_type": "direct", "valence_top_at": "Γ", "conduction_bottom_at": "Γ", "least_direct_gap_eV": 2.8, "band_gap_with_spin_orbit_eV": 2.8}, "structure": {"cell": {"a": 5.791, "b": 11.081, "c": 11.605}, "sites": [["Ca", "8f", 0, 0.0357, 0.1482], ["Ca", "8f", 0, 0.1272, 0.5797], ["Nb", "8f", 0, 0.2532, 0.3418], ["N", "8e", 0.25, 0.3243, 0.25], ["N", "8f", 0, 0.0804, 0.3628], ["N", "8f", 0, 0.1586, 0.9807]], "relaxed_in": "r²SCAN", "starting_structure": "a guess, made by putting other elements into a known structure and scaling its cell"}, "ground_state": {"method": "r²SCAN", "program": "dft", "energy_above_hull_meV_per_atom": 108, "band_gap_eV": 2.24, "magnetic_order": "none"}, "notes_on_the_results": {"notes": ["Spin–orbit coupling doesn't change the gap in r²SCAN on this structure, and so is taken not to change HSE06's.", "The remaining notes are on the crystal's structure and ground state.", "The crystal's relaxation moved far from the starting structure.", "The crystal lies 108 meV per atom above another structure of this formula, one from our own calculations in space group Cc."]}, "run_times": {"this_property": ["HSE06 single point with band energies (24 atoms, 24 k-points, bands at 6 k-points): 18 s on 16 vCPUs (AMD EPYC).", "r²SCAN+SOC single point with band energies (24 atoms, 24 k-points, with a search for the band edges over many further k-points): 31 s on 16 vCPUs (AMD EPYC).", "Together these used 13 vCPU-minutes.", "Of these, the runs added for a study of the band edges with spin–orbit coupling (methods run: r²SCAN+SOC) used 8.3 vCPU-minutes.", "A calculation may also rest on runs that weren't added for it."]}}